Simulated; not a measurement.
{"property": "cleavage", "host": "ZrS2", "host_structure": "1T", "plane": "(0 0 0 1)", "series": ["The cleavage of 1T-ZrS2", "The cleavage of 1T crystals on (0 0 0 1)"], "definition": "The work of separation is the energy to part the crystal at a cut, per unit area, and so is the sum of the two new faces' energies. The rigid one moves the two sides apart with no atom relaxed, and the traction is its slope with the opening. The cut is the one with the lowest relaxed work that was found in the plane's own cell, and the lowest work also counts any wider cell that was searched. Griffith's toughness is the stress intensity at which a sharp mode-I crack on this plane releases the lowest work, by anisotropic elasticity in plane strain. It is given as a range over the directions of the crack's front. It leaves out lattice trapping and plastic flow, so a ductile metal's real toughness is far higher. The z axis is the plane's normal, so a slab's upper face is (0 0 0 1).", "method": "r²SCAN+rVV10 in VASP 6.6.1 (a patched build), on 9 atoms that are 17.6 Å thick, in a cell of 3.68 × 3.68 Å at 60°, with about 12.5 Å of vacuum once they're apart. The learned potential PET-MAD ranked 2 cuts of the plane's own cell, and searched the lowest for other forms, in 34 relaxations from shakes and bursts of heat. It searched 1 doubled cell and the 2×2 one likewise, for reconstructions and stepped cuts, in 705 more. r²SCAN+rVV10 then relaxed the starts that are listed, and every value and structure here is DFT's. No atom was added or removed, and a reconstruction of a longer period would be missed. Proposed forms in which a layer peels off were left out, since in a metastable crystal they begin another phase. So were clean faces on which the search's heat or hard shakes had put an atom on another element's site, or sunk one metal below another, which takes diffusion. The slab's middle, with 3 of its atoms, was held as in the crystal. The rest was relaxed on 36 k-points, and the energy is on 100 k-points, with Gaussian smearing of 0.1 eV and, where its faces differ, a dipole correction. A relaxation had that only if the slab has a gap and its two vacuum levels differ by over 1 eV. The closed cell has the same points in the plane, and its cut was opened by lengthening its third vector, with fewer points along that as it opens. All values are from plane waves to 600 eV and the PAW datasets Zr_sv_GW and S_h. Stresses were corrected for the basis's Pulay stress. The clean cells were run without spin. rev-vdW-DF2 and optB88-vdW repeated the key energies, and the traction at r²SCAN+rVV10's peak, as single points on its structures, strained to their own lattices. The other functionals had the starting moments of r²SCAN+rVV10's magnetic states, and tried no others. Bader's charges are from critic2. Neighbours are listed out to 3.13 Å, or to 1.22 times the nearest one's distance if that is more, and gaps are those on the k-mesh. There is no spin–orbit coupling, zero-point motion or temperature.", "known_errors": "On the cases calculated so far, the main method missed its check against published measurements, most of them taken from abstracts or at second hand: Griffith's toughness was off by 31% (0.18 MPa√m) at the median of 37 measured planes of brittle crystals, and too low in 25, and the order was right in 92% of the pairs whose measurements differ by over 30%. The plane of lowest toughness was one that is seen to cleave most readily in 36 of 47 crystals. In a sample of planes, a finer k-mesh or a thicker slab moved the work by under 1%, but by 3% where a face reconstructs deeply. Single points in a second code, our DFT code, on the same structures gave most works within 2%, and all within about 4%. With dispersion a slab still attracts its images: twice the vacuum raised such functionals' works by up to 0.013 J/m², which is 3% of a layered crystal's. A harder search of the wider cells was then added wherever a wider form competes, except in metallic elements, but such a plane may have a still lower one. The traction is that of the cut of the lowest rigid work, and on the learned potential another cut's peak is over 10% lower in 4% of planes. ", "rigid_work_of_separation_J_per_m2": {"r2SCAN+rVV10": 0.311}, "relaxed_work_of_separation_J_per_m2": {"r2SCAN+rVV10": 0.311}, "agreement_on_the_lowest_work": "The methods span 0.058 J/m², or 17% of their mean size.", "peak_traction_GPa": {"r2SCAN+rVV10": 1.53, "rev-vdW-DF2": 1.62, "optB88-vdW": 1.65}, "agreement_on_the_traction": "The methods span 0.12 GPa, or 7% of their mean size.", "opening_at_the_peak_r2SCAN+rVV10_ang": 0.64, "Griffith_toughness_r2SCAN+rVV10_MPa_sqrt_m": [0.104, 0.104], "stiffness_along_the_normal_r2SCAN+rVV10_GPa": 37, "cut": {"bonds_broken_in_the_cell": "none", "outermost_atoms": "1 S on both faces", "gap_between_its_atomic_planes_ang": 2.97}, "perfect_crystal_r2SCAN+rVV10": {"space_group": "P-3m1 (164)", "conventional_cell_to_which_the_indices_refer": {"a_ang": 3.676, "c_ang": 5.857, "gamma": 120.0}, "gap_eV": 1.17, "atoms": [{"element": "S", "neighbours_ang": "3 Zr at 2.566", "bader_charge_e": -1.08}, {"element": "Zr", "neighbours_ang": "6 S at 2.566", "bader_charge_e": 2.17}]}, "rigid_opening_r2SCAN+rVV10": {"columns": ["opening_ang", "energy_J_per_m2", "traction_GPa", "gap_eV"], "rows": ["0 | 0.0 | 0.0 | 1.17", "0.15 | 0.007 | 0.8 | 1.21", "0.3 | 0.022 | 1.25 | 1.24", "0.45 | 0.042 | 1.43 | 1.27", "0.6 | 0.064 | 1.51 | 1.29", "0.64 | 0.07 | 1.53 | 1.3", "0.8 | 0.094 | 1.46 | 1.32", "1.05 | 0.128 | 1.29 | 1.34", "1.4 | 0.168 | 1.03 | 1.37", "1.9 | 0.21 | 0.66 | 1.4", "2.6 | 0.245 | 0.37 | 1.42", "3.6 | 0.272 | 0.2 | 1.42", "apart | 0.311 | – | 1.42"]}, "starts_on_the_coarser_mesh_r2SCAN+rVV10": [{"start": "the rigid cut", "work_J_per_m2": 0.31, "ended": "as the one given"}, {"start": "a shake of the best", "work_J_per_m2": 0.31}, {"start": "the potential's lowest", "cells": 2, "work_J_per_m2": 0.31}], "relaxed_slab_r2SCAN+rVV10": {"slab_gap_eV": 1.42, "ionisation_energy_of_the_highest_filled_level_which_may_be_a_surface_state_eV": 6.78, "outermost_atoms_of_either_face": [{"element": "S", "depth_ang": 0.0, "moved_outwards_ang": 0.0, "moved_sideways_ang": 0.0, "neighbours_ang": "3 Zr at 2.566", "bader_charge_e": -1.09}, {"element": "Zr", "depth_ang": 1.44, "moved_outwards_ang": 0.0, "moved_sideways_ang": 0.0, "neighbours_ang": "6 S at 2.566", "bader_charge_e": 2.17}], "structure": {"cell_ang": [[3.676, 0.0, 0.0], [1.838, 3.183, 0.0], [0.0, 0.0, 27.1]], "atoms_ang": ["S -1.838 1.061 6.250", "Zr 0.000 0.000 7.692", "S -1.838 -1.061 9.134", "S -1.838 1.061 12.107", "Zr 0.000 0.000 13.549", "S -1.838 -1.061 14.991", "S -1.838 1.061 17.965", "Zr 0.000 0.000 19.407", "S -1.838 -1.061 20.849"]}}, "run_times": ["r²SCAN+rVV10 relaxation of the crystal, in VASP (3 atoms): 359 s on 16 vCPUs (AMD EPYC).", "a search of cuts and their faces on the learned potential PET-MAD (9 atoms): 75 s on 16 vCPUs (AMD EPYC).", "r²SCAN+rVV10 relaxation of a slab, in VASP, 3 runs (9 to 18 atoms): 76 to 586 s each on 16 vCPUs (AMD EPYC).", "r²SCAN+rVV10 relaxation of a slab, from a shake, in VASP (9 atoms): 591 s on 16 vCPUs (AMD EPYC).", "r²SCAN+rVV10 single point of the closed cell, in VASP (9 atoms): 98 s on 16 vCPUs (Intel Xeon).", "r²SCAN+rVV10 single point of a slab, in VASP, 2 runs (9 atoms): 73 to 84 s each on 16 vCPUs (AMD EPYC).", "r²SCAN+rVV10 single point of a partly opened cut, in VASP, 11 runs (9 atoms): 72 to 346 s each on 16 vCPUs (AMD EPYC).", "rev-vdW-DF2 relaxation of the crystal, in VASP (3 atoms): 169 s on 16 vCPUs (AMD EPYC).", "rev-vdW-DF2 single point of the closed cell, in VASP (9 atoms): 48 s on 16 vCPUs (AMD EPYC).", "rev-vdW-DF2 single point of a slab, in VASP, 2 runs (9 atoms): 56 to 77 s each on 16 vCPUs (AMD EPYC).", "rev-vdW-DF2 single point of a partly opened cut, in VASP (9 atoms): 55 s on 16 vCPUs (AMD EPYC).", "optB88-vdW relaxation of the crystal, in VASP (3 atoms): 114 s on 16 vCPUs (AMD EPYC).", "optB88-vdW single point of the closed cell, in VASP (9 atoms): 29 s on 16 vCPUs (AMD EPYC).", "optB88-vdW single point of a slab, in VASP, 2 runs (9 atoms): 57 to 64 s each on 16 vCPUs (AMD EPYC).", "optB88-vdW single point of a partly opened cut, in VASP (9 atoms): 64 s on 16 vCPUs (Intel Xeon).", "a search of faces in a wider cell on the learned potential PET-MAD, 2 runs (18 to 36 atoms): 479 to 1,051 s each on 16 vCPUs (AMD EPYC).", "r²SCAN+rVV10 phonons and stiffness of the unstrained crystal, in VASP (24 atoms): 1,166 s on 32 vCPUs (AMD EPYC)."]}